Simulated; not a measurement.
{"formula": "Ag2B2SeS3", "space_group": "C2", "property": "pair of antisites", "of": {"defect": "Ag and B on each other's sites", "ends_as": "another defect, in which an exchanged atom lies far from the site that it was given", "charge": 0}, "method": {"name": "r²SCAN supercell, relaxed in a fixed cell", "program": "dft", "known_error": "It wasn't checked against measurement; in our tests larger cells changed it by up to 0.52 eV, and may change it by more where the two atoms aren't neighbours or leave their sites."}, "notes": ["Two nearby atoms of unlike elements, from among Ag and B, were exchanged in a supercell of 64 atoms that repeats every 10.9 Å, and all atoms were relaxed in the fixed cell.", "Only the neutral defect was calculated, though in a crystal with a gap a charged one may cost less.", "The remaining notes are on the crystal's structure and ground state.", "r²SCAN puts Cu's and Ag's filled d levels too high, so such a compound's gap is typically 0.6 to 1.1 eV too narrow, and can close."], "caution": "Some of these results are doubtful; see the notes after them.", "structure": {"cell": {"a": 10.075, "b": 5.472, "c": 5.699, "beta": 121.21}, "sites": [["Ag", "4c", 0.1391, 0, 0.8991], ["B", "4c", 0.1289, 0.463, 0.3893], ["Se", "2a", 0, 0.6348, 0], ["S", "2b", 0, 0.296, 0.5], ["S", "4c", 0.2593, 0.2235, 0.3529]], "relaxed_in": "r²SCAN", "starting_structure": "a guess, made by putting other elements into a known structure and scaling its cell"}, "values": {"energy_to_exchange_two_nearby_atoms_eV": 2.74}, "ground_state": {"method": "r²SCAN", "program": "dft", "energy_above_hull_meV_per_atom": 83, "magnetic_order": "none"}, "notes_on_the_results": {"notes": ["The cheapest pair is Ag–B (3.48 Å), whose exchange takes 2.74 eV.", "The exchanged B ends 1.0 Å from the site that it was given, so the energy is that of what the swap turns into, and not of a plain pair of antisites. The distances that shorten by 0.4 Å or more, to under 3.6 Å, are 1 B–Se from 2.67 to 1.98 Å, 2 B–S from 2.54 to 1.86 Å, 2 Ag–Ag from 3.34 to 2.88 Å, 1 Ag–Ag from 3.75 to 2.94 Å, 1 Ag–B from 3.49 to 2.40 Å, 1 Ag–Se from 3.45 to 3.01 Å and 22 more, which may include new bonds. In all, 3 B, 1 Se and 1 S move by 0.7 to 1.0 Å.", "The crystal's gap in r²SCAN is 2.17 eV, and the swap leaves 4.0 empty states in it, about 1.7 eV above the valence band.", "One Ag lies 6.5 Å away, about as far as the supercell reaches, yet its bond to one S, which is 5.0 Å from the defect, goes from 2.54 to 2.42 Å. So the distortion may be that of the defect and its copies together, and a lone one's may differ. A learned potential (PET-OMat) gave DFT its first guesses. It also pushed the atoms around this pair to look for other minima, and the lowest that it reached in that way led DFT to a higher form. Also relaxed: Ag–B (3.81 Å) from a pushed guess, 0.01 eV higher; Ag–B (3.44 Å), 0.19 eV higher; Ag–B (3.81 Å) from its first guess, 0.63 eV higher; Ag–B (3.48 Å) from a pushed guess, 0.67 eV higher; Ag–B (3.75 Å), 1.22 eV higher."]}, "run_times": {"this_property": ["The learned potential PET-OMat, relaxations of a supercell with an antisite pair (64 atoms, 4 defect positions): 71 s on 16 vCPUs (AMD EPYC).", "r²SCAN relaxation in a fixed cell, 8 runs (64 atoms, 6 k-points): from 26 s (9 steps) to 99 s (15 steps) on 16 vCPUs, summing to 7.8 min.", "r²SCAN single point, 17 runs (64 atoms): from 25 s (6 k-points, spin-polarised) to 82 s (16 k-points) on 16 vCPUs, summing to 13 min.", "r²SCAN single point, 2 runs (8 atoms): 8 s (48 k-points) and 12 s (128 k-points) on 4 vCPUs (Intel Xeon).", "Together these used 6.0 vCPU-hours.", "Its runs, timed or not, include those on the perfect crystal."]}}